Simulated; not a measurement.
{"title": "Ordered monolayers of R–CH=CH₂ (R = octyl) on Si(111), with one H on each top Si atom", "method": "Plane-wave PAW DFT in VASP 6.6.1, at 0 K with no vibrations. rev-vdW-DF2 relaxed the structures, and r²SCAN+rVV10, optB88-vdW and BEEF-vdW are single points on those. The three vdW-DFs use VASP's recommended PAW datasets at 500 eV, and r²SCAN+rVV10 harder ones at 600 eV. The single points have real-space projectors, a dipole correction and on a metal a finer mesh of k-points than the relaxations. Smearing is Gaussian, of 0.15 eV on a metal and otherwise 0.03, and energies are extrapolated to none. At each density, rigid molecules with extended chains were packed from random starts, the learned potential PET-MAD-S with D3 relaxed and varied the best of those, and DFT relaxed the lowest few. The free molecule is the lowest of up to four conformers, with its chain extended.", "known_errors": "This kind of calculation missed our marks against measured monolayers, each of which was compared at its measured density, or else at the one with the lowest energy per molecule. For 33 layers the change of work function was off by 0.5 to 0.6 eV (69 to 87%, by the functional), mostly too negative, which is about as poor as guessing one value. Only 8 of those were measured from a clean face, and there rev-vdW-DF2 was off by 0.4 eV (56%). The tilts of 22 were off by 23° (109%), mostly too large. The thicknesses of 13 were off by 18%, and the densities of 18 by 19%, both mostly too small. The energies are unchecked. A second, harder search of 55 random layers found a packing over 0.1 eV lower for 3 of them, by up to 0.3 eV (16%). It moved their changes of work function, which depend strongly on the packing, by about 0.14 eV (12%) on average, and by up to 1.6 eV. Finer k-points moved 16 layers' energies by at most 0.02 eV (0.3% on average). The layer is a perfect crystal with at most three molecules in its cell, on a flat face. So small a cell can space the heads unevenly, which overstates a layer's crowding. A real layer has disordered chains, domains and pinholes, and may rebuild the face, as thiolates do on Cu, Ag and Au by binding adatoms. The search started from the stated form of the head, with acidic protons free to move, so another form may be lower. No barrier to forming the layer, or to its falling apart, was calculated. The energies leave out the entropy that a gas loses on binding, and any solvent, so they don't by themselves say which density forms. ", "face": {"name": "Si(111), with one H on each top Si atom", "made": "The slab was cut from the bulk crystal, with 3 bilayers and an H-capped back. The lowest bilayer and its H are held. It keeps the lattice constants of r²SCAN+rVV10, and was relaxed again in each layer's own cell."}, "molecule": {"formula": "C₁₀H₂₀", "smiles": "C=CCCCCCCCC", "R": "octyl"}, "equation": "Si–H* + R–CH=CH₂ → Si–CH₂CH₂R*", "notation": "* marks what is on the face, and a negative energy is downhill from the clean face and the gas. A tilt is from the face's normal, and the thickness runs from the clean face's highest atom to each molecule's highest, both other than H, and is averaged over the cell's molecules. The change of work function is that of the vacuum level over the face, against that under the slab. It leaves out band bending.", "layers": [{"molecules_per_nm²": 5.21, "area_per_molecule_Å²": 19.2, "molecules_in_the_cell": 2, "k_points": "2×5", "energy_of_the_equation_per_molecule_eV": {"rev-vdW-DF2": -1.98, "r²SCAN+rVV10": -2.08, "optB88-vdW": -2.27, "BEEF-vdW": -1.44}, "energy_per_area_in_rev-vdW-DF2_eV_per_nm²": -10.3, "change_of_work_function_eV": {"rev-vdW-DF2": -0.92, "r²SCAN+rVV10": -0.92, "optB88-vdW": -0.92, "BEEF-vdW": -0.92}, "tilt_of_each_tail_degrees": [31, 32], "thickness_Å": 11.6, "gauche_bonds_within_the_cell's_tails": 0, "each_molecule's_bonds_to_the_face_Å": ["C–Si 1.93", "C–Si 1.92"], "packings_relaxed_with_the_potential": 80, "DFT's_other_packings_above_it_eV_per_molecule": [0.01, 0.02]}, {"molecules_per_nm²": 3.91, "area_per_molecule_Å²": 25.6, "molecules_in_the_cell": 2, "k_points": "2×3", "energy_of_the_equation_per_molecule_eV": {"rev-vdW-DF2": -2.02, "r²SCAN+rVV10": -2.1, "optB88-vdW": -2.3, "BEEF-vdW": -1.69}, "energy_per_area_in_rev-vdW-DF2_eV_per_nm²": -7.9, "change_of_work_function_eV": {"rev-vdW-DF2": -0.74, "r²SCAN+rVV10": -0.73, "optB88-vdW": -0.74, "BEEF-vdW": -0.74}, "tilt_of_each_tail_degrees": [49, 49], "thickness_Å": 9.8, "gauche_bonds_within_the_cell's_tails": 0, "each_molecule's_bonds_to_the_face_Å": ["C–Si 1.91", "C–Si 1.91"], "packings_relaxed_with_the_potential": 80, "DFT's_other_packings_above_it_eV_per_molecule": [0.02, 0.03]}, {"molecules_per_nm²": 3.13, "area_per_molecule_Å²": 32.0, "molecules_in_the_cell": 2, "k_points": "2×3", "energy_of_the_equation_per_molecule_eV": {"rev-vdW-DF2": -1.92, "r²SCAN+rVV10": -1.98, "optB88-vdW": -2.17, "BEEF-vdW": -1.65}, "energy_per_area_in_rev-vdW-DF2_eV_per_nm²": -6.0, "change_of_work_function_eV": {"rev-vdW-DF2": -0.68, "r²SCAN+rVV10": -0.68, "optB88-vdW": -0.68, "BEEF-vdW": -0.68}, "tilt_of_each_tail_degrees": [56, 56], "thickness_Å": 8.6, "gauche_bonds_within_the_cell's_tails": 0, "each_molecule's_bonds_to_the_face_Å": ["C–Si 1.91", "C–Si 1.92"], "packings_relaxed_with_the_potential": 80, "DFT's_other_packings_above_it_eV_per_molecule": [0.01, 0.13]}], "between_the_densities": {"molecules_per_nm²_with_the_lowest_energy_per_molecule": {"rev-vdW-DF2": 3.91, "r²SCAN+rVV10": 3.91, "optB88-vdW": 3.91, "BEEF-vdW": 3.91}, "one_density_is_within_0.05_eV_of_the_lowest_in_every_method": true, "energy_of_each_added_molecule_eV": {"from 3.13 to 3.91 per nm²": {"rev-vdW-DF2": -2.4, "r²SCAN+rVV10": -2.6, "optB88-vdW": -2.8, "BEEF-vdW": -1.9}, "from 3.91 to 5.21 per nm²": {"rev-vdW-DF2": -1.8, "r²SCAN+rVV10": -2.0, "optB88-vdW": -2.2, "BEEF-vdW": -0.7}}, "note": "An added molecule's energy is a small difference between two layers, which magnifies their errors several times."}, "structure_of_one_layer": {"molecules_per_nm²": 3.91, "cell_Å": [[-3.844, 6.657, 0.0], [-5.766, -3.329, 0.0], [0.0, 0.0, 42.0]], "atoms_Å": ["Si -5.77 1.11 2.50 held", "H -5.77 1.11 1.00 held", "Si -1.92 3.33 3.28 held", "Si -3.85 -0.00 5.64", "Si -5.77 -1.11 6.43", "Si -1.93 -1.09 8.79", "Si -3.83 -2.21 9.61", "Si -3.84 -2.22 2.50 held", "H -3.84 -2.22 1.00 held", "Si 0.00 0.00 3.28 held", "Si -5.76 3.33 5.64", "Si -7.68 2.22 6.44", "Si -3.82 2.23 8.80", "Si -5.73 1.10 9.54", "H -5.71 1.08 11.05", "Si -1.92 1.11 2.50 held", "H -1.92 1.11 1.00 held", "Si -3.84 0.00 3.28 held", "Si -0.00 -0.01 5.64", "Si -1.93 -1.11 6.43", "Si -7.66 2.24 8.80", "Si -3.84 4.47 9.54", "H -3.84 4.50 11.05", "Si -3.84 4.44 2.50 held", "H -3.84 4.44 1.00 held", "Si -5.77 3.33 3.28 held", "Si -1.92 3.33 5.64", "Si -3.84 2.22 6.44", "Si -5.75 -1.13 8.79", "Si -1.91 1.11 9.61", "C -2.06 0.92 11.50", "C -1.97 2.16 12.39", "C -2.23 1.85 13.87", "C -3.65 1.35 14.15", "C -3.88 0.99 15.62", "C -5.26 0.40 15.89", "C -5.49 0.03 17.36", "C -6.86 -0.58 17.64", "C -7.09 -0.92 19.11", "C -8.47 -1.52 19.37", "H -3.05 0.44 11.63", "H -1.32 0.16 11.83", "H -0.96 2.62 12.29", "H -2.69 2.93 12.05", "H -2.05 2.76 14.48", "H -1.50 1.09 14.22", "H -4.38 2.12 13.84", "H -3.87 0.45 13.54", "H -3.73 1.89 16.25", "H -3.10 0.27 15.94", "H -5.40 -0.50 15.26", "H -6.04 1.12 15.57", "H -5.36 0.94 17.99", "H -4.70 -0.67 17.69", "H -6.97 -1.50 17.03", "H -7.65 0.11 17.29", "H -6.30 -1.61 19.45", "H -6.97 0.00 19.71", "H -8.62 -1.76 20.43", "H -8.60 -2.46 18.80", "H -9.27 -0.83 19.06", "C -4.07 -2.25 11.51", "C -2.94 -2.79 12.39", "C -3.35 -2.89 13.87", "C -4.49 -3.87 14.14", "C -4.91 -3.92 15.61", "C -6.11 -4.82 15.87", "C -6.53 -4.86 17.34", "C -7.75 -5.74 17.61", "C -8.15 -5.79 19.08", "C -9.36 -6.69 19.34", "H -4.36 -1.23 11.84", "H -4.98 -2.87 11.63", "H -2.64 -3.79 12.03", "H -2.05 -2.15 12.30", "H -3.64 -1.89 14.23", "H -2.47 -3.19 14.47", "H -5.38 -3.60 13.54", "H -4.19 -4.89 13.80", "H -5.14 -2.89 15.95", "H -4.05 -4.26 16.23", "H -5.89 -5.85 15.52", "H -6.96 -4.48 15.25", "H -6.74 -3.83 17.68", "H -5.68 -5.21 17.95", "H -7.54 -6.77 17.25", "H -8.60 -5.38 17.01", "H -7.29 -6.14 19.68", "H -8.36 -4.76 19.44", "H -9.63 -6.72 20.40", "H -9.16 -7.72 19.01", "H -10.24 -6.33 18.78"]}, "run_times": ["rev-vdW-DF2 relaxation of a molecule in VASP, with the learned potential PET-MAD-S choosing the steps, 2 runs (30 atoms): 286 to 336 s each on 32 vCPUs (AMD EPYC).", "single points of a molecule in VASP, in rev-vdW-DF2, optB88-vdW, BEEF-vdW (30 atoms): 298 s on 32 vCPUs (AMD EPYC).", "single points of a molecule in VASP, in r²SCAN+rVV10 (30 atoms): 506 s on 32 vCPUs (AMD EPYC).", "search over packings with the learned potential PET-MAD-S and D3, 3 runs (84 to 100 atoms): 284 to 1,033 s each on 32 vCPUs (AMD EPYC).", "rev-vdW-DF2 relaxation in VASP, with the learned potential PET-MAD-S choosing the steps, 11 runs (84 to 100 atoms): 142 to 29,609 s each on 32 vCPUs (AMD EPYC, Intel Xeon).", "rev-vdW-DF2 relaxation in VASP, with the learned potential PET-MAD-S choosing the steps, 7 runs (24 to 40 atoms): 170 to 412 s each on 16 vCPUs (AMD EPYC, Intel Xeon).", "single points in VASP, in rev-vdW-DF2, optB88-vdW, BEEF-vdW, 3 runs (84 to 100 atoms): 308 to 498 s each on 32 vCPUs (AMD EPYC).", "single points in VASP, in r²SCAN+rVV10, 6 runs (24 to 100 atoms): 161 to 457 s each on 32 vCPUs (AMD EPYC, Intel Xeon).", "single points in VASP, in rev-vdW-DF2, with spin, 3 runs (84 to 100 atoms): 228 to 359 s each on 32 vCPUs (AMD EPYC, Intel Xeon).", "single points in VASP, in rev-vdW-DF2, optB88-vdW, BEEF-vdW, 3 runs (24 to 40 atoms): 292 to 430 s each on 16 vCPUs (AMD EPYC, Intel Xeon)."]}